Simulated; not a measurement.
{"title": "Ordered monolayers of R–PO(OH)₂ (R = butyl) on bare Nb(110)", "method": "Plane-wave PAW DFT in VASP 6.6.1, at 0 K with no vibrations. rev-vdW-DF2 relaxed the structures, and r²SCAN+rVV10, optB88-vdW and BEEF-vdW are single points on those. The three vdW-DFs use VASP's recommended PAW datasets at 500 eV, and r²SCAN+rVV10 harder ones at 600 eV. The single points have real-space projectors, a dipole correction and on a metal a finer mesh of k-points than the relaxations. Smearing is Gaussian, of 0.15 eV on a metal and otherwise 0.03, and energies are extrapolated to none. At each density, rigid molecules with extended chains were packed from random starts, the learned potential PET-MAD-S with D3 relaxed and varied the best of those, and DFT relaxed the lowest few. The free molecule is the lowest of up to four conformers, with its chain extended. A second search on the potential began from the lowest arrangements of the heads and their protons that it had found with ethyl tails.", "known_errors": "This kind of calculation missed our marks against measured monolayers, each of which was compared at its measured density, or else at the one with the lowest energy per molecule. For 33 layers the change of work function was off by 0.5 to 0.6 eV (69 to 87%, by the functional), mostly too negative, which is about as poor as guessing one value. Only 8 of those were measured from a clean face, and there rev-vdW-DF2 was off by 0.4 eV (56%). The tilts of 22 were off by 23° (109%), mostly too large. The thicknesses of 13 were off by 18%, and the densities of 18 by 19%, both mostly too small. The energies are unchecked. A second, harder search of 55 random layers found a packing over 0.1 eV lower for 3 of them, by up to 0.3 eV (16%). It moved their changes of work function, which depend strongly on the packing, by about 0.14 eV (12%) on average, and by up to 1.6 eV. Finer k-points moved 16 layers' energies by at most 0.02 eV (0.3% on average). The layer is a perfect crystal with at most three molecules in its cell, on a flat face. So small a cell can space the heads unevenly, which overstates a layer's crowding. A real layer has disordered chains, domains and pinholes, and may rebuild the face, as thiolates do on Cu, Ag and Au by binding adatoms. The search started from the stated form of the head, with acidic protons free to move, so another form may be lower. No barrier to forming the layer, or to its falling apart, was calculated. The energies leave out the entropy that a gas loses on binding, and any solvent, so they don't by themselves say which density forms. ", "face": {"name": "bare Nb(110)", "made": "The slab was cut from the bulk crystal, with 4 atomic layers. The lowest 2 are held at the bulk's places. It keeps the lattice constants of r²SCAN+rVV10, and was relaxed again in each layer's own cell."}, "molecule": {"formula": "C₄H₁₁O₃P", "smiles": "OP(=O)(O)CCCC", "R": "butyl"}, "equation": "R–PO(OH)₂ → RPO₃H* + ½ H₂", "notation": "* marks what is on the face, and a negative energy is downhill from the clean face and the gas. A tilt is from the face's normal, and the thickness runs from the clean face's highest atom to each molecule's highest, both other than H, and is averaged over the cell's molecules. The change of work function is that of the vacuum level over the face, against that under the slab.", "layers": [{"molecules_per_nm²": 5.21, "area_per_molecule_Å²": 19.2, "molecules_in_the_cell": 2, "k_points": "5×9", "energy_of_the_equation_per_molecule_eV": {"rev-vdW-DF2": -3.19, "r²SCAN+rVV10": -3.45, "optB88-vdW": -3.46, "BEEF-vdW": -2.6}, "energy_per_area_in_rev-vdW-DF2_eV_per_nm²": -16.6, "change_of_work_function_eV": {"rev-vdW-DF2": -2.53, "r²SCAN+rVV10": -2.73, "optB88-vdW": -2.5, "BEEF-vdW": -2.41}, "work_function_of_the_clean_slab_eV": {"rev-vdW-DF2": 4.69, "r²SCAN+rVV10": 4.67, "optB88-vdW": 4.7, "BEEF-vdW": 4.68}, "tilt_of_each_tail_degrees": [24, 15], "thickness_Å": 8.0, "gauche_bonds_within_the_cell's_tails": 0, "each_molecule's_bonds_to_the_face_Å": ["O–Nb 2.25, O–Nb 2.34, O–Nb 2.42", "O–Nb 2.26, O–Nb 2.34, O–Nb 2.40, O–Nb 2.40"], "packings_relaxed_with_the_potential": 236, "DFT's_other_packings_above_it_eV_per_molecule": [0.01, 0.2, 0.2, 0.2]}, {"molecules_per_nm²": 4.34, "area_per_molecule_Å²": 23.0, "molecules_in_the_cell": 1, "k_points": "8×10", "energy_of_the_equation_per_molecule_eV": {"rev-vdW-DF2": -3.34, "r²SCAN+rVV10": -3.6, "optB88-vdW": -3.58, "BEEF-vdW": -2.82}, "energy_per_area_in_rev-vdW-DF2_eV_per_nm²": -14.5, "change_of_work_function_eV": {"rev-vdW-DF2": -2.34, "r²SCAN+rVV10": -2.53, "optB88-vdW": -2.32, "BEEF-vdW": -2.24}, "work_function_of_the_clean_slab_eV": {"rev-vdW-DF2": 4.68, "r²SCAN+rVV10": 4.68, "optB88-vdW": 4.71, "BEEF-vdW": 4.68}, "tilt_of_each_tail_degrees": [37], "thickness_Å": 7.2, "gauche_bonds_within_the_cell's_tails": 0, "each_molecule's_bonds_to_the_face_Å": ["O–Nb 2.30, O–Nb 2.31, O–Nb 2.32, O–Nb 2.36"], "packings_relaxed_with_the_potential": 236, "DFT's_other_packings_above_it_eV_per_molecule": [0.07, 0.11]}, {"molecules_per_nm²": 3.72, "area_per_molecule_Å²": 26.9, "molecules_in_the_cell": 2, "k_points": "4×9", "energy_of_the_equation_per_molecule_eV": {"rev-vdW-DF2": -3.35, "r²SCAN+rVV10": -3.59, "optB88-vdW": -3.6, "BEEF-vdW": -2.9}, "energy_per_area_in_rev-vdW-DF2_eV_per_nm²": -12.5, "change_of_work_function_eV": {"rev-vdW-DF2": -2.06, "r²SCAN+rVV10": -2.23, "optB88-vdW": -2.04, "BEEF-vdW": -1.97}, "work_function_of_the_clean_slab_eV": {"rev-vdW-DF2": 4.7, "r²SCAN+rVV10": 4.68, "optB88-vdW": 4.71, "BEEF-vdW": 4.68}, "tilt_of_each_tail_degrees": [54, 38], "thickness_Å": 6.9, "gauche_bonds_within_the_cell's_tails": 0, "each_molecule's_bonds_to_the_face_Å": ["O–Nb 2.28, O–Nb 2.28, O–Nb 2.29, O–Nb 2.31", "O–Nb 2.18, O–Nb 2.21"], "packings_relaxed_with_the_potential": 237, "DFT's_other_packings_above_it_eV_per_molecule": [0.01, 0.04, 0.1, 0.11]}], "between_the_densities": {"molecules_per_nm²_with_the_lowest_energy_per_molecule": {"rev-vdW-DF2": 3.72, "r²SCAN+rVV10": 4.34, "optB88-vdW": 3.72, "BEEF-vdW": 3.72}, "one_density_is_within_0.05_eV_of_the_lowest_in_every_method": true, "energy_of_each_added_molecule_eV": {"from 3.72 to 4.34 per nm²": {"rev-vdW-DF2": -3.2, "r²SCAN+rVV10": -3.7, "optB88-vdW": -3.4, "BEEF-vdW": -2.4}, "from 4.34 to 5.21 per nm²": {"rev-vdW-DF2": -2.5, "r²SCAN+rVV10": -2.7, "optB88-vdW": -2.9, "BEEF-vdW": -1.5}}, "note": "An added molecule's energy is a small difference between two layers, which magnifies their errors several times."}, "structure_of_one_layer": {"molecules_per_nm²": 4.34, "cell_Å": [[0.951, 5.379, 0.0], [-3.804, 2.69, 0.0], [0.0, 0.0, 36.0]], "atoms_Å": ["Nb -2.85 4.03 1.00 held", "Nb -1.90 5.38 3.33 held", "Nb -1.87 1.36 5.67", "Nb -0.93 2.70 8.10", "Nb 0.00 4.03 1.00 held", "Nb 0.00 0.00 3.33 held", "Nb -2.85 4.03 5.70", "Nb -1.91 5.43 7.91", "Nb -1.90 1.34 1.00 held", "Nb -0.95 2.69 3.33 held", "Nb -0.03 4.00 5.65", "Nb -0.00 -0.09 7.84", "O 3.16 6.85 9.83", "P 1.87 6.49 10.62", "O 0.61 6.57 9.72", "O 2.01 5.01 11.22", "C 1.65 7.53 12.06", "C 2.85 7.59 13.01", "C 2.62 8.58 14.15", "C 3.80 8.66 15.12", "H 2.08 4.38 10.44", "H 0.74 7.16 12.57", "H 1.41 8.53 11.67", "H 3.75 7.88 12.44", "H 3.06 6.58 13.42", "H 1.71 8.29 14.70", "H 2.42 9.57 13.72", "H 3.61 9.39 15.92", "H 4.00 7.69 15.60", "H 4.72 8.96 14.60"]}, "run_times": ["rev-vdW-DF2 relaxation of a molecule in VASP, with the learned potential PET-MAD-S choosing the steps, 4 runs (19 atoms): 325 to 1,616 s each on 32 vCPUs (AMD EPYC).", "single points of a molecule in VASP, in rev-vdW-DF2, optB88-vdW, BEEF-vdW (19 atoms): 177 s on 32 vCPUs (Intel Xeon).", "single points of a molecule in VASP, in r²SCAN+rVV10 (19 atoms): 283 s on 32 vCPUs (AMD EPYC).", "rev-vdW-DF2 relaxation of a molecule in VASP, with the learned potential PET-MAD-S choosing the steps (2 atoms): 160 s on 8 vCPUs (AMD EPYC).", "single points of a molecule in VASP, in rev-vdW-DF2, optB88-vdW, BEEF-vdW (2 atoms): 206 s on 8 vCPUs (AMD EPYC).", "single points of a molecule in VASP, in r²SCAN+rVV10 (2 atoms): 183 s on 8 vCPUs (AMD EPYC).", "search over packings with the learned potential PET-MAD-S and D3, 12 runs (44 to 64 atoms): 209 to 570 s each on 32 vCPUs (AMD EPYC, Intel Xeon).", "rev-vdW-DF2 relaxation in VASP, with the learned potential PET-MAD-S choosing the steps, 11 runs (56 to 64 atoms): 1,271 to 5,078 s each on 32 vCPUs (AMD EPYC, Intel Xeon).", "rev-vdW-DF2 relaxation in VASP, with the learned potential PET-MAD-S choosing the steps, 10 runs (12 to 30 atoms): 893 to 2,818 s each on 16 vCPUs (AMD EPYC).", "single points in VASP, in rev-vdW-DF2, optB88-vdW, BEEF-vdW, 2 runs (56 to 64 atoms): 2,433 to 2,670 s each on 32 vCPUs (AMD EPYC, Intel Xeon).", "single points in VASP, in r²SCAN+rVV10, 6 runs (12 to 64 atoms): 1,937 to 4,868 s each on 32 vCPUs (AMD EPYC, Intel Xeon).", "single points in VASP, in rev-vdW-DF2, with spin, 2 runs (56 to 64 atoms): 1,069 to 1,287 s each on 32 vCPUs (AMD EPYC, Intel Xeon).", "single points in VASP, in rev-vdW-DF2, optB88-vdW, BEEF-vdW, 4 runs (12 to 30 atoms): 1,847 to 2,628 s each on 16 vCPUs (AMD EPYC).", "search over packings with the learned potential PET-MAD-S and D3, 6 runs (24 to 30 atoms): 124 to 224 s each on 16 vCPUs (AMD EPYC).", "single points in VASP, in rev-vdW-DF2, with spin (30 atoms): 774 s on 16 vCPUs (AMD EPYC)."]}